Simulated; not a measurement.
{"series": "The Σ17 (530)[001] symmetric tilt boundary in C11b crystals", "what_changes": "the crystal", "about": "These values are gathered from the members' own records, and the series may have further members that aren't given here. A pair of members is compared in the methods that have both. The methods disagree on it if two put it in opposite orders, each by more than any stated margin, and it's otherwise too close to tell if one is within that margin. Signs are counted likewise. A percentage is null where the mean size is within the margin. Agreement between methods doesn't show that they're right.", "quantities": [{"quantity": "the boundary's energy, in J/m²", "methods_and_checks": ["DFT at 0 K in the DFT code, on the lowest form that a search with potentials found, but for any that was set aside. r²SCAN relaxed it, and PBEsol and RPBE are single points, scaled to their own bulk volumes. The boundary has the crystal's own composition. The parted faces keep the boundary's repeat, with no larger reconstruction, and may keep part of the boundary. A larger repeat or a further search may find a weaker cut. Our energies of conducting compounds' boundaries have no lab check, as we found no usable measurement."], "members": [{"member": "MoSi2", "r²SCAN": 1.778, "PBEsol": 1.741, "RPBE": 1.57}, {"member": "WSi2", "r²SCAN": 1.792, "PBEsol": 1.74, "RPBE": 1.563}], "agreement": {"margin": 0.02, "all methods": {"on_each_member's_sign": {"agree": 2, "disagree": 0}, "on_each_pair's_order": {"agree": 0, "disagree": 0, "too_close_to_tell": 1}}, "PBEsol against r²SCAN": {"on_each_member's_sign": {"agree": 2, "disagree": 0}, "on_each_pair's_order": {"agree": 0, "disagree": 0, "too_close_to_tell": 1}, "mean_difference": -0.0445, "mean_absolute_difference_as_percent_of_the_mean_size": 2.5, "mean_absolute_difference_in_changes_between_members_as_percent_of_their_mean_size": null}, "RPBE against r²SCAN": {"on_each_member's_sign": {"agree": 2, "disagree": 0}, "on_each_pair's_order": {"agree": 0, "disagree": 0, "too_close_to_tell": 1}, "mean_difference": -0.219, "mean_absolute_difference_as_percent_of_the_mean_size": 12.2, "mean_absolute_difference_in_changes_between_members_as_percent_of_their_mean_size": null}}}, {"quantity": "the work of separation, in J/m²", "methods_and_checks": ["DFT at 0 K in the DFT code, on the lowest form that a search with potentials found, but for any that was set aside. r²SCAN relaxed it, and PBEsol and RPBE are single points, scaled to their own bulk volumes. The boundary has the crystal's own composition. The parted faces keep the boundary's repeat, with no larger reconstruction, and may keep part of the boundary. A larger repeat or a further search may find a weaker cut. Our energies of conducting compounds' boundaries have no lab check, as we found no usable measurement."], "members": [{"member": "MoSi2", "r²SCAN": 3.18, "PBEsol": 3.56, "RPBE": 2.76}, {"member": "WSi2", "r²SCAN": 3.38, "PBEsol": 3.72, "RPBE": 2.93}], "agreement": {"margin": 0.04, "all methods": {"on_each_member's_sign": {"agree": 2, "disagree": 0}, "on_each_pair's_order": {"agree": 1, "disagree": 0}}, "PBEsol against r²SCAN": {"on_each_member's_sign": {"agree": 2, "disagree": 0}, "on_each_pair's_order": {"agree": 1, "disagree": 0}, "mean_difference": 0.36, "mean_absolute_difference_as_percent_of_the_mean_size": 11.0, "mean_absolute_difference_in_changes_between_members_as_percent_of_their_mean_size": 20.0}, "RPBE against r²SCAN": {"on_each_member's_sign": {"agree": 2, "disagree": 0}, "on_each_pair's_order": {"agree": 1, "disagree": 0}, "mean_difference": -0.435, "mean_absolute_difference_as_percent_of_the_mean_size": 13.3, "mean_absolute_difference_in_changes_between_members_as_percent_of_their_mean_size": 15.0}}}, {"quantity": "the excess volume, in Å³/Å²", "methods_and_checks": ["DFT at 0 K in the DFT code, on the lowest form that a search with potentials found, but for any that was set aside. r²SCAN relaxed it, and PBEsol and RPBE are single points, scaled to their own bulk volumes. The boundary has the crystal's own composition. The parted faces keep the boundary's repeat, with no larger reconstruction, and may keep part of the boundary. A larger repeat or a further search may find a weaker cut. Our energies of conducting compounds' boundaries have no lab check, as we found no usable measurement."], "members": [{"member": "MoSi2", "r²SCAN": 0.19}, {"member": "WSi2", "r²SCAN": 0.2}]}]}